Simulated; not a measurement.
{"material": "Fm-3m Co₂FeAl(110) on Pm-3m SrTiO₃(110)", "family": "metals on semiconductors and insulators", "design": {"substrate": "SrTiO3", "film": "Co2FeAl", "fit": 1}, "method": "One abrupt interface between two stoichiometric slabs in vacuum, at 0 K, with the film strained to the substrate. Indices are on the axes of each space group's standard setting. Each crystal was relaxed beforehand in r²SCAN+rVV10 in VASP. The learned potential PET-MAD ranked its faces and endings, and with D3 chose the arrangement, and but for magnetic metals and some other magnets set the film's thinning and inner displacements and each slab's far face, which DFT holds as they are. r²SCAN+rVV10 in our DFT code (PAW, 480 eV, dipole correction) relaxed up to 6 Å on each side of the interface, and the same atoms of each slab alone, for up to three pairs of endings. The values are those of the pair with the highest work of separation less the cost of its two cuts, which is the potential's less what the bare slabs gain in DFT. Band edges are those of the unstrained bulk crystals in HSE06, plus any spin–orbit shift from r²SCAN in VASP, lined up by the atoms' potentials in each slab's middle, and followed to the interface along any field there.", "check_against_measurements": {"summary": "The barriers were compared with published measurements on 249 pairs, whatever face was measured and with a pair's two barriers related by its measured gap, and were 0.45 eV off for electrons and 0.53 for holes (root mean square), with the largest misses on wide gaps. Their differences between two substrates under one metal beat predicting none, though for electrons only narrowly without the gaps of over 5 eV, but those between two metals on one substrate didn't: they were 0.44 eV off against 0.38, though 70% of those measured at 0.2 eV or more had the right sign. The works were compared with those of 62 pairs, mostly from liquid drops on ceramics or glass and then raised by 28% (the median by which the solid metals' calculated surface energies exceed their liquids' measured surface tensions), and were 0.76 J/m² too high on average, most of all on nitrides, SiC and diamond, and their differences were worse than predicting none (1.04 against 0.54 J/m²). The dipole is unchecked. Where two metals' barriers were calculated to differ by 0.65 eV or more, the measured difference was typically a third of that, so a ranking of metals is the calculation's, and may not hold in real contacts. The 25 electron barriers that were calculated at 0.6 eV or less, with 1.5 eV or more for holes, were 0.5 eV too low on average. About a fifth of the library was added after this comparison: most of its magnets, ordered alloys and semimetals, every crystal of over 24 atoms, and those with Pr, Nd or a noble gas. Eleven electron barriers with those metals, seven of them Cr's, were then 0.77 eV off, or 0.43 without Cr on BN, which was 2.2 eV too low. Three more were stopped unfinished.", "properties": {"electron barrier": {"bar": "missed, with an error in a change of substrate of 0.63 eV, against a bar of 0.40 and 1.31 for predicting no change", "least_change_taken_as_resolved": "0.65 eV"}, "hole barrier": {"bar": "missed, with an error in a change of substrate of 0.80 eV, against a bar of 0.40 and 1.71 for predicting no change", "least_change_taken_as_resolved": "0.8 eV"}}, "failed": {"a barrier's change between two metals on one substrate": "an error of 0.44 eV, against a bar of 0.40 and 0.38 for predicting no change", "work of separation": "an error in a change of 1.04 J/m², against a bar of 0.45 and 0.54 for predicting no change"}}, "known_limit": "Against measurements of liquid metals on crystals with a gap, this method's works of separation did worse than predicting no change. They are those of ideal, clean faces, and can be many times the measured ones, above all on diamond, SiC and nitrides.", "warnings": ["Nothing tests how far the two crystals would react in time, or whether this interface could be grown. Other faces, endings or oxygen contents can give very different values."], "caution": "Some of these results are doubtful; see the notes after them.", "substrate": {"formula": "SrTiO3", "space_group": "Pm-3m", "lattice_lengths_A": [3.902, 3.902, 3.902], "face": "(110)", "cells_in_the_ending": 1, "outer_planes_before_relaxing": "O, SrTiO at 1.4 Å, O₂ at 2.8 Å (the cut goes through a plane of O₂, and leaves it partly filled, with O)", "on_the_relaxed_bare_face": "each element's outermost atom lies at a depth of 0.0 Å for O, 1.0 Å for Ti and 1.0 Å for Sr", "hse06_gap_eV": 3.34, "r2scan_rvv10_gap_without_spin_orbit_coupling_eV": 2.27, "spin_orbit_coupling_included": true, "bare_ionisation_energy_eV": 7.16, "bare_electron_affinity_eV": 3.83}, "film": {"formula": "Co2FeAl", "space_group": "Fm-3m", "lattice_lengths_A": [5.644, 5.644, 5.644], "face": "(110)", "cells_in_the_ending": 1, "outer_planes_before_relaxing": "Co₂FeAl, Co₂FeAl at 2.0 Å", "on_the_relaxed_bare_face": "each element's outermost atom lies at a depth of 0.0 Å for Al, 0.1 Å for Co and 0.2 Å for Fe", "note": "The lattice lengths are the unstrained crystal's, and the bare levels the strained film's.", "bare_work_function_eV": 4.86}, "fit": "1 cell of Co₂FeAl(110) on 1 of SrTiO₃(110), with [1-10] along [001], in 21.5 Å² and 59 atoms; the film is strained by −2.2% and −2.2% in the plane and +2.5% along its normal", "values": {"electron_barrier_eV": 0.2, "hole_barrier_eV": 3.14, "work_of_separation_J_per_m2": 1.17, "shortest_distance_across_A": 1.89, "interface_dipole_eV": 0.84}, "standard_errors": {"electron_barrier_eV": 0.2, "hole_barrier_eV": 0.2, "interface_dipole_eV": 0.2}, "definitions": {"electron_barrier_eV": "The substrate's conduction edge less the Fermi level.", "hole_barrier_eV": "The Fermi level less the substrate's valence edge.", "work_of_separation_J_per_m2": "The energy to part the interface into two relaxed slabs, with the film still strained.", "shortest_distance_across_A": "The shortest distance between an atom of the substrate and one of the film.", "interface_dipole_eV": "How far joining raises the film's levels against the substrate's, from where a common vacuum level puts them.", "standard_errors": "Rough allowances for tied endings, a field in a slab, charge in r²SCAN's bands or a semimetal's gap on the k-mesh. They aren't statistical, and leave out the method's own error."}, "search": ["the learned potential PET-MAD, with D3's dispersion, relaxed 32 placings, and has a work of separation of 1.66 J/m² for this one", "SrTiO₃ ends, before relaxing and in one cell of its face, in O, SrTiO at 1.4 Å, O₂ at 2.8 Å (the cut goes through a plane of O₂, and leaves it partly filled, with O)", "Co₂FeAl ends, before relaxing and in one cell of its face, in Co₂FeAl, Co₂FeAl at 2.0 Å", "the potential has no spin, and was given Ni in place of Co and Cr in place of Fe", "in the search, ferromagnetic Co₂FeAl kept its bulk's structure throughout"], "other_endings": [], "bonding": "shortest distance across 1.89 Å (Fe–O, the film's atom first); contacts within 1.17 times their covalent radii and 0.7 Å of both atoms' shortest: Fe–O 4.6 per nm² at 1.89 Å, Co–Sr 4.6 per nm² at 3.17 Å", "structure": {"cell_A": [[3.902, 0.0, 0.0], [0.0, 5.518, 0.0], [0.0, 0.0, 44.8]], "symbols": "O Sr Ti O O O Sr Ti O O O Sr Ti O O O Sr Ti O O O Sr Ti O O O Sr Ti O O O Sr Ti O O Co Co Fe Al Co Co Fe Al Co Co Fe Al Co Co Fe Al Co Co Fe Al Co Co Fe Al", "substrate_atoms": 35, "positions_from_the_learned_potential_A": [[1.95, 4.44, 7.0], [0.0, 0.07, 8.08], [1.95, 3.03, 8.03], [0.0, 2.6, 7.9], [1.95, 1.2, 9.32], [1.95, 3.96, 9.58], [0.0, 2.79, 10.85], [1.95, 0.07, 10.8], [0.0, 5.5, 10.81], [1.95, 4.14, 12.2], [1.95, 1.38, 12.2], [0.0, 0.0, 13.58], [1.95, 2.76, 13.58], [0.0, 2.76, 13.58], [1.95, 1.38, 14.96], [1.95, 4.14, 14.96], [0.0, 2.76, 16.34], [1.95, 0.0, 16.34], [0.0, 0.0, 16.34], [1.95, 4.14, 17.72], [1.95, 1.38, 17.72], [0.0, 0.0, 19.09], [1.95, 2.76, 19.09], [0.0, 2.76, 19.09], [1.95, 1.41, 20.57], [1.95, 4.17, 20.45], [0.0, 2.76, 21.8], [1.96, 0.02, 21.85], [0.0, 5.48, 21.88], [1.95, 3.92, 23.1], [1.95, 1.13, 23.43], [0.0, 5.48, 24.59], [1.94, 2.82, 24.54], [0.01, 2.61, 24.59], [1.96, 4.26, 25.73], [1.95, 5.51, 37.8], [1.95, 2.75, 37.8], [0.0, 1.37, 37.8], [0.0, 4.13, 37.8], [0.0, 2.75, 35.76], [0.0, 5.51, 35.76], [1.95, 4.13, 35.76], [1.95, 1.37, 35.76], [1.95, 5.51, 33.71], [1.95, 2.75, 33.71], [0.0, 1.37, 33.71], [0.0, 4.13, 33.71], [0.0, 2.75, 31.67], [0.0, 5.51, 31.67], [1.95, 4.13, 31.67], [1.95, 1.37, 31.67], [1.95, 5.51, 29.63], [1.95, 2.75, 29.63], [0.0, 1.37, 29.63], [0.0, 4.13, 29.63], [0.0, 2.75, 27.58], [0.0, 5.51, 27.58], [1.95, 4.13, 27.58], [1.95, 1.37, 27.58]], "relaxed_positions_A": [[1.95, 4.44, 7.0], [0.0, 0.07, 8.08], [1.95, 3.03, 8.03], [0.0, 2.6, 7.9], [1.95, 1.2, 9.32], [1.95, 3.96, 9.58], [0.0, 2.79, 10.85], [1.95, 0.07, 10.8], [0.0, 5.5, 10.81], [1.95, 4.14, 12.2], [1.95, 1.38, 12.2], [0.0, 0.0, 13.58], [1.95, 2.76, 13.58], [0.0, 2.76, 13.58], [1.95, 1.38, 14.96], [1.95, 4.14, 14.96], [0.0, 2.76, 16.34], [1.95, 0.0, 16.34], [0.0, 0.0, 16.34], [1.95, 4.14, 17.72], [1.95, 1.38, 17.72], [0.0, 0.0, 19.09], [1.95, 2.76, 19.09], [0.0, 2.76, 19.09], [1.95, 1.42, 20.56], [1.95, 4.18, 20.42], [-0.0, 2.76, 21.81], [1.95, 0.01, 21.85], [0.0, 5.49, 21.87], [1.95, 3.92, 23.07], [1.95, 1.15, 23.42], [-0.0, 5.51, 24.58], [1.94, 2.85, 24.55], [0.0, 2.64, 24.59], [1.95, 4.33, 25.66], [1.95, 5.45, 37.78], [1.95, 2.69, 37.78], [-0.0, 1.31, 37.78], [-0.0, 4.07, 37.78], [-0.0, 2.69, 35.73], [-0.0, 5.45, 35.73], [1.95, 4.07, 35.73], [1.95, 1.31, 35.73], [1.95, 5.45, 33.69], [1.95, 2.69, 33.69], [-0.0, 1.31, 33.69], [-0.0, 4.07, 33.69], [-0.0, 2.69, 31.68], [-0.0, 5.44, 31.67], [1.95, 4.06, 31.67], [1.95, 1.31, 31.67], [1.95, 5.43, 29.66], [1.95, 2.69, 29.63], [-0.0, 1.31, 29.66], [-0.0, 4.04, 29.66], [-0.0, 2.66, 27.6], [-0.0, 5.45, 27.75], [1.95, 4.07, 27.54], [1.95, 1.3, 27.64]], "largest_force_eV_per_A": 0.037}, "notes_on_the_results": {"warnings": ["SrTiO₃'s bare levels, and so the dipole, are those of its partly filled plane, and may be far from a real surface's. So may the line-up, where the crystals hardly bond.", "The Fermi level has reached r²SCAN's own conduction band, whose carriers hold it back, so the barriers are less sure. The edges are read just behind the relaxed atoms."]}, "run_times": ["structure search with the learned potential PET-MAD and D3 (59 atoms): 152 s on 16 vCPUs (AMD EPYC).", "r²SCAN+rVV10 potentials and edges of a bulk crystal in our DFT code (5 atoms): 4 s on 16 vCPUs (AMD EPYC).", "HSE06 band edges of a bulk crystal in our DFT code (5 atoms): 5 s on 16 vCPUs (Intel Xeon).", "r²SCAN+rVV10 relaxation of a slab in our DFT code, 3 runs (24 to 59 atoms): 27 to 336 s each on 16 vCPUs (AMD EPYC).", "r²SCAN+rVV10 single point of a slab in our DFT code, 3 runs (24 to 59 atoms): 36 to 198 s each on 16 vCPUs (AMD EPYC, Intel Xeon)."]}